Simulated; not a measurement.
{"film": "amorphous In–Ga oxide (In:Ga = 1:5)", "defect": "an oxygen vacancy", "series": "Oxygen vacancies in amorphous In–Ga oxide (In:Ga = 1:5), from site to site", "method": "Plane-wave PAW DFT in our DFT code, at the one k-point (¼, ¼, ¼) and at the film's own fixed lattice. r²SCAN found the structures, with the middle of a smooth cutoff at 330 eV in the searches and then at 540 eV. HSE06, DD-PBE0 and HISS are single points at those structures, at 510 eV. DD-PBE0 has 1/ε∞ = 0.298 of exact exchange, by the film's calculated ε∞, and HISS is a double range-separated hybrid. An even number of electrons was relaxed without spin, and then tested for a lower magnetic state in r²SCAN, but in the hybrids only at saddles with a narrow gap. \"HSE06, relaxed\" is no single point, but has each structure converged again in HSE06. At each charge DFT relaxed starting structures about the site, and for a full shell that stayed there a learned potential proposed more. The lowest form at the site was taken, which needn't be the lowest in the cell. Where hops were searched, it then settled, step by step, into any lower minimum that it reaches with its electrons kept, either over less than 0.2 eV or, if that minimum is no hop away, by a way no higher than its lowest hop. Values are for the settled form unless they say otherwise. A vacancy lies at that O site of the perfect film which is left over when all O are matched to those by the least movement, so it can move while trapped electrons stay on some of the same metals. An ionised one often settles at another site, and its main level then includes that move. Annealing, which wasn't done, would let an ionised one find lower sites and the glass close up further about it, and so raise its levels. A hop moves an O or H by over 1.5 Å to another site, or changes what an H is bonded to. It keeps any trapped electrons at every minimum and saddle on its way, and in r²SCAN has a barrier back of at least 0.15 eV. Its barrier is r²SCAN's highest saddle over the start, with no zero-point energy or correction for images. Where it has several, those within 0.1 eV of that one were tested too, and some lower ones, as where its prefactor is large. Its rate adds the waiting time over any of them that lengthens the wait by a quarter or more in some method. An untested one may still be the slowest. A rate is along that one way, and counts no time in any minimum but the start. A hop's end may fall further. A single hop may be undone, so these aren't the activation energies of diffusion. Climbing-image nudged elastic bands (NEBs) ran towards the likeliest neighbouring minima. A saddle was sought at each hump, and any that converged was relaxed down both sides, until saddles, or NEBs with no hump, joined the two ends, or a few rounds had run. The lowest hops found are given, with each sort of end in turn. Rates are from harmonic transition-state theory with quantum modes and no thermal expansion, times Skodje and Truhlar's tunnelling factor for a parabolic barrier. A prefactor is one saddle's rate divided by exp(−barrier/kT), so it includes the zero-point energy, which the barrier leaves out. Every method's rate has r²SCAN's prefactor, in which any other mode within 15 cm⁻¹ of zero counts as 15. The modes are the whole cell's, at the lower cutoff. Structures and charges are r²SCAN's. In, Ga and Zn count as bonded to O within 2.65, 2.35 and 2.5 Å, and to H within 2.45, 2.2 and 2.25. A bond to O is broken or made if it passes that by 0.15 Å on both sides. Coordinates are in Å from the O, the vacant site, the H or the middle of two H.", "film's_making": "The film is modelled by 8 cubic, periodic and stoichiometric cells of 180 atoms, with no surface and no hydrogen of their own. A learned potential cooled each from a melt, at 10 K/ps from 1,900 to 700 K, at no pressure. r²SCAN relaxed the cells to zero pressure, though a cube keeps a shear stress of about 1 GPa, and aged them: it put a vacancy (neutral, and +2) or a proton at each O, or a hydride beside each metal atom, relaxed, undid that and relaxed again, and kept any form that was over 0.04 eV lower with no O–O or metal–metal bond. A wider search can still find lower ones. A sputtered or ALD film isn't made so, and its structure may differ.", "known_errors": "At 34 sites r²SCAN's search was repeated with twice the effort and another seed. Of their 50 lowest barriers, 37 stayed within 0.05 eV. The rest moved by a median of 24%, and three several-fold, mostly as the defect began in another form. At the full cutoff and with opposite finite differences, 12 hops' r²SCAN prefactors moved by 0.08 of a decade (root mean square; 20%), but the harmonic approximation itself wasn't tested. Converged again in cells eight times as large, in r²SCAN at the lower cutoff, 61 barriers moved by 0.10 eV (root mean square; 12% of their mean), and most where the defect rearranges the film widely. Nine more had saddles whose filled level lay over r²SCAN's conduction edge or within 0.3 eV of it, and at least four of those ionised. Even with their electrons kept at the defect, the nine fell by 25% on average (17% in HSE06 at those structures), and two by over 75%. At the same structures, 31 r²SCAN barriers differed in VASP by 0.05 eV (root mean square; 6%). Against the RPA at the same structures, 36 barriers of defects with H were on average 12% lower in r²SCAN, and 7 to 8% in HSE06 and DD-PBE0, while HISS's scattered by 12%. For 24 of bare vacancies, the root mean square difference was 5% in HSE06 and DD-PBE0, 10% in r²SCAN and 14% in HISS. ", "lab_check": "We found no measured barrier or rate that is known to be this defect's, so these values are unchecked. Models of films' anneals and transistors' drift that were built on like calculations have missed their tests against measurements.", "cell": {"atoms": "In12 Ga60 O108", "side_Å": 12.98, "film's_density_g/cm³": 5.5}, "site": "cell 2, site 98 (Ga3), an O that was chosen at random, apart from its cell's others", "charges": [{"charge": "+2", "start": {"vacant_O_site_in_the_perfect_film": {"its_metals_(and_how_many_O_each_has)": "Ga at 1.87 Å (4 O), Ga at 1.91 Å (5 O), Ga at 1.92 Å (5 O)", "Bader_charge_e": -1.3, "electron's_potential_energy_over_the_mean_at_O_eV": -0.03}}, "search": "12 relaxations at neighbouring places, 28 NEBs and 40 saddles, after pooling with another search in this cell", "hops": [{"hop": "the vacancy moves", "saddles_on_the_way": 8, "at_the_highest": "a rearrangement on the way", "film's_change": {"furthest_move": "O by 2.48 Å", "move_over_0.5_Å": "7 O and 3 Ga", "bonds_broken": "1 In–O and 9 Ga–O", "bonds_made": "1 In–O and 6 Ga–O"}, "saddle": {"its_unstable_mode_moves_most": "O", "moving_O's_metals": "Ga at 1.80 Å (4 O), In at 2.14 Å (5 O)", "atoms_within_3.5_Å_of_the_moving_O_xyz": "O 0.00 0.00 0.00; Ga -0.41 0.83 -1.54; In -0.90 -1.89 0.41; Ga -1.20 1.03 1.99; Ga 2.30 -0.53 -1.02; O -1.13 -0.81 2.21; O 1.16 0.20 -2.38; O -1.38 -0.35 -2.69; O -3.05 -0.26 -0.21; O -2.02 2.24 0.73; O 2.16 2.20 0.53; O 0.66 -3.24 -0.02; O -0.83 2.54 -2.06; O 1.59 -1.95 2.30; O 3.39 -0.56 0.50", "imaginary_wavenumber_cm⁻¹": 159}, "end": {"metals_about_the_emptied_site": "Ga3"}, "end_over_the_start_eV": {"r²SCAN": 0.44, "HSE06": 0.49, "DD-PBE0": 0.52, "HISS": 0.46, "HSE06, relaxed": 0.46}, "barrier_eV": {"r²SCAN": 0.93, "HSE06": 0.93, "DD-PBE0": 0.93, "HISS": 0.91, "HSE06, relaxed": 0.93}, "barrier's_range_across_methods": {"eV": 0.03, "percent_of_their_mean": 3}, "zero-point_change_eV": 0.01, "other_saddles_that_slow_it": [{"over_r²SCAN's_highest_eV": {"r²SCAN": -0.01, "HSE06": 0.05, "DD-PBE0": 0.09, "HISS": 0.1}, "imaginary_wavenumber_cm⁻¹": 114, "zero-point_change_eV": -0.04, "prefactor_THz": {"100 °C": 120.0, "250 °C": 120.0, "400 °C": 120.0}}], "rates": {"100 °C": {"prefactor_THz": 2.6, "log10_of_the_rate_per_second": {"r²SCAN": -0.1, "HSE06": -0.1, "DD-PBE0": -0.3, "HISS": 0.0, "HSE06, relaxed": -0.2}, "range_in_decades": 0.3}, "250 °C": {"prefactor_THz": 3.0, "log10_of_the_rate_per_second": {"r²SCAN": 3.5, "HSE06": 3.5, "DD-PBE0": 3.4, "HISS": 3.7, "HSE06, relaxed": 3.4}, "range_in_decades": 0.2}, "400 °C": {"prefactor_THz": 3.1, "log10_of_the_rate_per_second": {"r²SCAN": 5.5, "HSE06": 5.5, "DD-PBE0": 5.5, "HISS": 5.7, "HSE06, relaxed": 5.5}, "range_in_decades": 0.2}}, "notes": ["Its rates count the other saddle given too, while the barrier and the prefactor beside them are those of r²SCAN's highest alone. A height over it is from single points at both saddles, as the search left them, with spin tested only at a narrow gap. Relaxed HSE06 takes HSE06's."]}, {"hop": "the vacancy moves", "saddles_on_the_way": 5, "at_the_highest": "a rearrangement on the way", "film's_change": {"furthest_move": "O by 1.59 Å", "move_over_0.5_Å": "8 O and 7 Ga", "bonds_broken": "8 Ga–O", "bonds_made": "1 In–O and 9 Ga–O"}, "saddle": {"its_unstable_mode_moves_most": "O", "moving_O's_metals": "Ga at 1.79 Å (4 O), Ga at 1.90 Å (5 O)", "atoms_within_3.5_Å_of_the_moving_O_xyz": "O 0.00 0.00 0.00; Ga -0.11 1.77 -0.25; Ga -1.39 -0.99 0.83; O -0.93 -2.28 -0.87; Ga 2.53 -0.47 1.08; O -1.10 -0.33 2.56; O 0.30 2.48 1.49; O 1.93 -2.18 0.17; Ga -1.48 -1.22 -2.29; O -3.01 0.09 0.10; O 1.48 2.50 -0.87; Ga 1.02 -2.53 -1.52; O -1.63 2.80 -0.52; O -1.93 0.50 -2.62; O 0.80 1.03 -3.03", "imaginary_wavenumber_cm⁻¹": 74}, "end": {"metals_about_the_emptied_site": "Ga3"}, "end_over_the_start_eV": {"r²SCAN": 0.77, "HSE06": 0.72, "DD-PBE0": 0.68, "HISS": 0.58, "HSE06, relaxed": 0.73}, "barrier_eV": {"r²SCAN": 1.05, "HSE06": 1.03, "DD-PBE0": 1.01, "HISS": 0.96, "HSE06, relaxed": 1.04}, "barrier's_range_across_methods": {"eV": 0.08, "percent_of_their_mean": 8}, "zero-point_change_eV": 0.02, "other_saddles_that_slow_it": [{"over_r²SCAN's_highest_eV": {"r²SCAN": -0.12, "HSE06": -0.1, "DD-PBE0": -0.08, "HISS": -0.06}, "imaginary_wavenumber_cm⁻¹": 159, "zero-point_change_eV": 0.01, "prefactor_THz": {"100 °C": 2.6, "250 °C": 3.0, "400 °C": 3.1}}], "rates": {"100 °C": {"prefactor_THz": 3.5, "log10_of_the_rate_per_second": {"r²SCAN": -1.6, "HSE06": -1.4, "DD-PBE0": -1.2, "HISS": -0.6, "HSE06, relaxed": -1.6}, "range_in_decades": 1.1}, "250 °C": {"prefactor_THz": 4.3, "log10_of_the_rate_per_second": {"r²SCAN": 2.5, "HSE06": 2.7, "DD-PBE0": 2.8, "HISS": 3.2, "HSE06, relaxed": 2.5}, "range_in_decades": 0.7}, "400 °C": {"prefactor_THz": 4.7, "log10_of_the_rate_per_second": {"r²SCAN": 4.7, "HSE06": 4.9, "DD-PBE0": 5.0, "HISS": 5.3, "HSE06, relaxed": 4.8}, "range_in_decades": 0.5}}, "notes": ["Its rates count the other saddle given too, while the barrier and the prefactor beside them are those of r²SCAN's highest alone. A height over it is from single points at both saddles, as the search left them, with spin tested only at a narrow gap. Relaxed HSE06 takes HSE06's."]}, {"hop": "the vacancy moves", "saddles_on_the_way": 6, "film's_change": {"furthest_move": "O by 2.88 Å", "move_over_0.5_Å": "5 O and 9 Ga", "bonds_broken": "8 Ga–O", "bonds_made": "8 Ga–O"}, "saddle": {"its_unstable_mode_moves_most": "O", "moving_O's_metals": "Ga at 1.85 Å (4 O), Ga at 1.92 Å (4 O), Ga at 2.28 Å (5 O)", "atoms_within_3.5_Å_of_the_moving_O_xyz": "O 0.00 0.00 0.00; Ga 1.64 0.84 0.17; Ga -0.57 -1.30 1.30; Ga -0.03 -1.46 -1.75; Ga -1.76 1.27 0.93; O -2.27 -0.43 0.74; O -0.74 0.08 -2.48; O 2.70 -0.60 0.23; O 1.22 1.80 1.73; O 0.65 -2.81 -0.56; O 0.16 -0.76 2.89; O 2.00 0.69 -2.62", "imaginary_wavenumber_cm⁻¹": 157}, "end": {"metals_about_the_emptied_site": "Ga3"}, "end_over_the_start_eV": {"r²SCAN": 0.9, "HSE06": 0.86, "DD-PBE0": 0.8, "HISS": 0.7}, "barrier_eV": {"r²SCAN": 1.84, "HSE06": 1.84, "DD-PBE0": 1.81, "HISS": 1.77, "HSE06, relaxed": 1.85}, "barrier's_range_across_methods": {"eV": 0.08, "percent_of_their_mean": 5}, "zero-point_change_eV": 0.01, "rates": {"100 °C": {"prefactor_THz": 23.0, "log10_of_the_rate_per_second": {"r²SCAN": -11.5, "HSE06": -11.4, "DD-PBE0": -11.0, "HISS": -10.5, "HSE06, relaxed": -11.6}, "range_in_decades": 1.1}, "250 °C": {"prefactor_THz": 29.0, "log10_of_the_rate_per_second": {"r²SCAN": -4.2, "HSE06": -4.2, "DD-PBE0": -3.9, "HISS": -3.6, "HSE06, relaxed": -4.4}, "range_in_decades": 0.8}, "400 °C": {"prefactor_THz": 33.0, "log10_of_the_rate_per_second": {"r²SCAN": -0.2, "HSE06": -0.2, "DD-PBE0": 0.0, "HISS": 0.3, "HSE06, relaxed": -0.3}, "range_in_decades": 0.6}}, "notes": ["At the end, relaxing in HSE06 led to another structure, with a move of 0.6 Å, so that has no value."]}]}, {"charge": "0", "start": {"vacant_O_site_in_the_perfect_film": {"its_metals_(and_how_many_O_each_has)": "Ga at 1.87 Å (4 O), Ga at 1.91 Å (5 O), Ga at 1.92 Å (5 O)", "Bader_charge_e": -1.3, "electron's_potential_energy_over_the_mean_at_O_eV": -0.03}, "trapped_electrons": {"of_the_highest_filled_level": "Ga with 3 O has 20% (and gains 0.64 e), Ga with 4 O has 17% (and gains 0.53 e)", "closest_of_those_metals": "Ga–Ga at 2.44 Å, against 3.08 in the perfect film"}}, "search": "13 relaxations at neighbouring places, 15 NEBs and 17 saddles", "ionising": "It can give electrons to the conduction band. In r²SCAN the lowest such way found has its top 0.47 eV over the start. That is only an upper bound, and has no rate, since the band lies well over its true edge at this k-point.", "hops": "None with a converged saddle and its electrons trapped all the way was found within about 3.5 eV, which doesn't show that there is none."}], "note_on_the_runs": "A run of rough relaxations has up to four, with the time of all and the steps of the longest.", "run_times": ["rough r²SCAN relaxations of a search, in our DFT code, 7 runs (179 atoms): 61 to 951 s each on 4 vCPUs (AMD EPYC, Intel Xeon).", "rough r²SCAN bands, with their saddles and descents, in our DFT code, 31 runs (179 atoms): 253 to 4,046 s each on 4 vCPUs (AMD EPYC, Intel Xeon).", "a rough r²SCAN saddle and its descents, in our DFT code, 5 runs (179 atoms): 254 to 451 s each on 4 vCPUs (AMD EPYC, AMD EPYC 9755).", "rough r²SCAN bands, with their saddles and descents, in our DFT code, 12 runs (179 atoms): 158 to 1,923 s each on 8 vCPUs (AMD EPYC, AMD EPYC 9755, Intel Xeon).", "r²SCAN saddle search and single point, in our DFT code, 4 runs (179 atoms): 301 to 667 s each on 8 vCPUs (AMD EPYC 9755, Intel Xeon).", "single points in HSE06, DD-PBE0, HISS, with the search for lower states, in our DFT code, 6 runs (179 atoms): 39 to 48 s each on one H100.", "HSE06 saddle search and single point, in our DFT code, 3 runs (179 atoms): 26 to 47 s each on one H100.", "r²SCAN relaxation and single point, in our DFT code, 3 runs (179 atoms): 244 to 328 s each on 8 vCPUs (AMD EPYC 9755, Intel Xeon).", "HSE06 relaxation and single point, in our DFT code, 3 runs (179 atoms): 25 to 39 s each on one H100.", "the whole cell's rough r²SCAN force constants, by finite differences, in our DFT code, 5 runs (179 atoms): 192 to 221 s each on one H100.", "single points in r²SCAN, HSE06, DD-PBE0, HISS, with the search for lower states, in our DFT code, 3 runs (179 atoms): 42 to 76 s each on one H100."]}